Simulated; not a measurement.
{"material": "Cmcm V₂B₃(010) on F-43m AlSb(110)", "family": "metals on semiconductors and insulators", "design": {"substrate": "AlSb", "film": "V2B3", "fit": 1}, "method": "One abrupt interface between two stoichiometric slabs in vacuum, at 0 K, with the film strained to the substrate. Indices are on the axes of each space group's standard setting. Each crystal was relaxed beforehand in r²SCAN+rVV10 in VASP. The learned potential PET-MAD ranked its faces and endings, and with D3 chose the arrangement, and but for magnetic metals and some other magnets set the film's thinning and inner displacements and each slab's far face, which DFT holds as they are. r²SCAN+rVV10 in our DFT code (PAW, 480 eV, dipole correction) relaxed up to 6 Å on each side of the interface, and the same atoms of each slab alone, for up to three pairs of endings. The values are those of the pair with the highest work of separation less the cost of its two cuts, which is the potential's less what the bare slabs gain in DFT. Band edges are those of the unstrained bulk crystals in HSE06, plus any spin–orbit shift from r²SCAN in VASP, lined up by the atoms' potentials in each slab's middle, and followed to the interface along any field there.", "check_against_measurements": {"summary": "The barriers were compared with published measurements on 249 pairs, whatever face was measured and with a pair's two barriers related by its measured gap, and were 0.45 eV off for electrons and 0.53 for holes (root mean square), with the largest misses on wide gaps. Their differences between two substrates under one metal beat predicting none, though for electrons only narrowly without the gaps of over 5 eV, but those between two metals on one substrate didn't: they were 0.44 eV off against 0.38, though 70% of those measured at 0.2 eV or more had the right sign. The works were compared with those of 62 pairs, mostly from liquid drops on ceramics or glass and then raised by 28% (the median by which the solid metals' calculated surface energies exceed their liquids' measured surface tensions), and were 0.76 J/m² too high on average, most of all on nitrides, SiC and diamond, and their differences were worse than predicting none (1.04 against 0.54 J/m²). The dipole is unchecked. Where two metals' barriers were calculated to differ by 0.65 eV or more, the measured difference was typically a third of that, so a ranking of metals is the calculation's, and may not hold in real contacts. The 25 electron barriers that were calculated at 0.6 eV or less, with 1.5 eV or more for holes, were 0.5 eV too low on average. About a fifth of the library was added after this comparison: most of its magnets, ordered alloys and semimetals, every crystal of over 24 atoms, and those with Pr, Nd or a noble gas. Eleven electron barriers with those metals, seven of them Cr's, were then 0.77 eV off, or 0.43 without Cr on BN, which was 2.2 eV too low. Three more were stopped unfinished.", "properties": {"electron barrier": {"bar": "missed, with an error in a change of substrate of 0.63 eV, against a bar of 0.40 and 1.31 for predicting no change", "least_change_taken_as_resolved": "0.65 eV"}, "hole barrier": {"bar": "missed, with an error in a change of substrate of 0.80 eV, against a bar of 0.40 and 1.71 for predicting no change", "least_change_taken_as_resolved": "0.8 eV"}}, "failed": {"a barrier's change between two metals on one substrate": "an error of 0.44 eV, against a bar of 0.40 and 0.38 for predicting no change", "work of separation": "an error in a change of 1.04 J/m², against a bar of 0.45 and 0.54 for predicting no change"}}, "known_limit": "Against measurements of liquid metals on crystals with a gap, this method's works of separation did worse than predicting no change. They are those of ideal, clean faces, and can be many times the measured ones, above all on diamond, SiC and nitrides. Our DFT code often warns that a k-mesh, which is shifted off Γ, lacks the crystal's symmetry. For 107 bulk crystals with that warning, the HSE06 gaps were within 0.1 eV of VASP's. Its effect on the slabs is untested.", "warnings": ["Nothing tests how far the two crystals would react in time, or whether this interface could be grown. Other faces, endings or oxygen contents can give very different values."], "caution": "Some of these results are doubtful; see the notes after them.", "substrate": {"formula": "AlSb", "space_group": "F-43m", "lattice_lengths_A": [6.165, 6.165, 6.165], "face": "(110)", "cells_in_the_ending": 1, "outer_planes_before_relaxing": "AlSb, AlSb at 2.2 Å", "on_the_relaxed_bare_face": "each element's outermost atom lies at a depth of 0.0 Å for Sb and 0.8 Å for Al", "hse06_gap_eV": 1.55, "r2scan_rvv10_gap_without_spin_orbit_coupling_eV": 1.45, "spin_orbit_coupling_included": true, "bare_ionisation_energy_eV": 5.07, "bare_electron_affinity_eV": 3.51}, "film": {"formula": "V2B3", "space_group": "Cmcm", "lattice_lengths_A": [3.02, 18.328, 2.968], "face": "(010)", "cells_in_the_ending": 1, "outer_planes_before_relaxing": "V, B at 0.7 Å, B at 1.6 Å, V at 2.5 Å", "on_the_relaxed_bare_face": "each element's outermost atom lies at a depth of 0.0 Å for V and 0.5 Å for B", "note": "The lattice lengths are the unstrained crystal's, and the bare levels the strained film's.", "bare_work_function_eV": 4.14}, "fit": "6 cells of V₂B₃(010) on 2 of AlSb(110), with [100] along [001], in 53.8 Å² and 164 atoms; the film is strained by +2.1% and −2.1% in the plane and +0.1% along its normal", "values": {"electron_barrier_eV": 1.02, "hole_barrier_eV": 0.54, "work_of_separation_J_per_m2": 2.75, "shortest_distance_across_A": 2.28, "interface_dipole_eV": -0.4}, "standard_errors": {}, "definitions": {"electron_barrier_eV": "The substrate's conduction edge less the Fermi level.", "hole_barrier_eV": "The Fermi level less the substrate's valence edge.", "work_of_separation_J_per_m2": "The energy to part the interface into two relaxed slabs, with the film still strained.", "shortest_distance_across_A": "The shortest distance between an atom of the substrate and one of the film.", "interface_dipole_eV": "How far joining raises the film's levels against the substrate's, from where a common vacuum level puts them."}, "search": ["the learned potential PET-MAD, with D3's dispersion, relaxed 32 placings, and has a work of separation of 2.95 J/m² for this one", "AlSb ends, before relaxing and in one cell of its face, in AlSb, AlSb at 2.2 Å", "V₂B₃ ends, before relaxing and in one cell of its face, in V, B at 0.7 Å, B at 1.6 Å, V at 2.5 Å"], "other_endings": [], "bonding": "shortest distance across 2.28 Å (B–Al, the film's atom first); contacts within 1.17 times their covalent radii and 0.7 Å of both atoms' shortest: B–Al 3.7 per nm² at 2.28–2.30 Å, B–Sb 1.9 per nm² at 2.56 Å, V–Al 14.9 per nm² at 2.64–2.73 Å, V–Sb 14.9 per nm² at 2.67–3.00 Å", "structure": {"cell_A": [[0.0, 6.165, 0.0], [-8.719, 0.0, 0.0], [0.0, 0.0, 53.76]], "symbols": "Al Sb Al Sb Al Sb Al Sb Al Sb Al Sb Al Sb Al Sb Al Sb Al Sb Al Sb Al Sb Al Sb Al Sb Al Sb Al Sb Al Sb Al Sb Al Sb Al Sb Al Sb Al Sb V B B V B B V B B V V B B V B B V B B V V B B V B B V B B V V B B V B B V B B V V B B V B B V B B V V B B V B B V B B V V B B V B B V B B V V B B V B B V B B V V B B V B B V B B V V B B V B B V B B V V B B V B B V B B V V B B V B B V B B V", "substrate_atoms": 44, "positions_from_the_learned_potential_A": [[-4.37, 0.49, 7.41], [-2.18, 1.73, 6.6], [-2.18, 3.06, 8.93], [-4.36, 4.61, 9.06], [-4.36, 0.02, 11.22], [-2.18, 1.57, 11.18], [-2.18, 3.08, 13.38], [-4.36, 4.62, 13.38], [-4.36, 0.0, 15.56], [-2.18, 1.54, 15.56], [-2.18, 3.08, 17.74], [-4.36, 4.62, 17.74], [-4.36, 0.0, 19.92], [-2.18, 1.54, 19.92], [-2.18, 3.08, 22.1], [-4.36, 4.62, 22.1], [-4.36, 0.04, 24.23], [-2.15, 1.47, 24.21], [-2.27, 3.09, 26.26], [-4.29, 4.77, 26.45], [-3.24, 5.11, 28.99], [-3.0, 2.0, 28.71], [-0.01, 0.49, 7.41], [-6.54, 1.73, 6.6], [-6.54, 3.06, 8.93], [-8.72, 4.61, 9.06], [-0.0, 0.02, 11.22], [-6.54, 1.57, 11.18], [-6.54, 3.08, 13.38], [-8.72, 4.62, 13.38], [0.0, 0.0, 15.56], [-6.54, 1.54, 15.56], [-6.54, 3.08, 17.74], [0.0, 4.62, 17.74], [-8.72, 0.0, 19.92], [-6.54, 1.54, 19.92], [-6.54, 3.08, 22.1], [-8.72, 4.62, 22.1], [-8.69, 6.13, 24.31], [-6.53, 1.55, 24.29], [-6.45, 3.18, 26.39], [-0.01, 4.54, 26.47], [-0.39, 5.15, 29.05], [-6.4, 1.97, 28.78], [-3.26, 5.12, 47.16], [-4.71, 3.57, 46.67], [-3.26, 0.5, 45.69], [-4.71, 5.12, 44.78], [-3.26, 0.5, 43.96], [-4.71, 3.58, 43.09], [-3.26, 5.12, 42.24], [-4.71, 0.5, 41.37], [-3.26, 0.5, 40.42], [-4.71, 5.12, 39.78], [-3.26, 0.5, 38.12], [-4.71, 5.12, 37.47], [-3.26, 5.12, 36.52], [-4.71, 0.5, 35.66], [-3.26, 5.12, 34.81], [-4.72, 5.12, 33.93], [-3.26, 3.58, 33.1], [-4.72, 5.12, 32.19], [-3.27, 5.12, 31.28], [-4.72, 3.53, 30.64], [-3.26, 2.04, 47.16], [-4.71, 0.49, 46.67], [-3.26, 3.58, 45.69], [-4.71, 2.04, 44.78], [-3.26, 3.58, 43.96], [-4.71, 0.5, 43.09], [-3.26, 2.04, 42.24], [-4.71, 3.58, 41.37], [-3.26, 3.58, 40.42], [-4.71, 2.04, 39.78], [-3.26, 3.58, 38.12], [-4.71, 2.04, 37.47], [-3.26, 2.04, 36.52], [-4.71, 3.58, 35.66], [-3.26, 2.04, 34.81], [-4.72, 2.04, 33.96], [-3.27, 0.5, 33.1], [-4.71, 2.04, 32.24], [-3.26, 2.04, 31.38], [-4.72, 0.55, 30.63], [-6.17, 5.12, 47.16], [-7.62, 3.57, 46.67], [-6.17, 0.5, 45.69], [-7.62, 5.12, 44.78], [-6.17, 0.5, 43.96], [-7.62, 3.58, 43.09], [-6.17, 5.12, 42.24], [-7.62, 0.5, 41.37], [-6.17, 0.5, 40.42], [-7.62, 5.12, 39.78], [-6.17, 0.5, 38.12], [-7.62, 5.12, 37.47], [-6.17, 5.12, 36.52], [-7.62, 0.5, 35.66], [-6.17, 5.12, 34.81], [-7.62, 5.12, 33.94], [-6.17, 3.58, 33.11], [-7.61, 5.12, 32.22], [-6.17, 5.12, 31.26], [-7.61, 3.57, 30.69], [-6.17, 2.04, 47.16], [-7.62, 0.49, 46.67], [-6.17, 3.58, 45.69], [-7.62, 2.04, 44.78], [-6.17, 3.58, 43.96], [-7.62, 0.5, 43.09], [-6.17, 2.04, 42.24], [-7.62, 3.58, 41.37], [-6.17, 3.58, 40.42], [-7.62, 2.04, 39.78], [-6.17, 3.58, 38.12], [-7.62, 2.04, 37.47], [-6.17, 2.04, 36.52], [-7.62, 3.58, 35.66], [-6.17, 2.04, 34.82], [-7.62, 2.04, 33.96], [-6.17, 0.5, 33.11], [-7.63, 2.03, 32.23], [-6.17, 2.04, 31.39], [-7.62, 0.5, 30.67], [-0.35, 5.12, 47.16], [-1.81, 3.57, 46.67], [-0.35, 0.5, 45.69], [-1.81, 5.12, 44.78], [-0.35, 0.5, 43.96], [-1.81, 3.58, 43.09], [-0.36, 5.12, 42.24], [-1.81, 0.5, 41.37], [-0.36, 0.5, 40.42], [-1.81, 5.12, 39.78], [-0.36, 0.5, 38.12], [-1.81, 5.12, 37.47], [-0.36, 5.12, 36.52], [-1.81, 0.5, 35.66], [-0.36, 5.12, 34.81], [-1.81, 5.12, 33.94], [-0.35, 3.58, 33.11], [-1.82, 5.12, 32.21], [-0.35, 5.11, 31.32], [-1.82, 3.56, 30.67], [-0.35, 2.04, 47.16], [-1.81, 0.49, 46.67], [-0.35, 3.58, 45.69], [-1.81, 2.04, 44.78], [-0.35, 3.58, 43.96], [-1.81, 0.5, 43.09], [-0.36, 2.04, 42.24], [-1.81, 3.58, 41.37], [-0.36, 3.58, 40.42], [-1.81, 2.04, 39.78], [-0.36, 3.58, 38.12], [-1.81, 2.04, 37.47], [-0.36, 2.04, 36.52], [-1.81, 3.58, 35.66], [-0.36, 2.04, 34.82], [-1.81, 2.04, 33.95], [-0.35, 0.49, 33.11], [-1.8, 2.03, 32.24], [-0.35, 2.04, 31.3], [-1.82, 0.51, 30.66]], "relaxed_positions_A": [[-4.37, 0.49, 7.41], [-2.18, 1.73, 6.6], [-2.18, 3.06, 8.93], [-4.36, 4.61, 9.06], [-4.36, 0.02, 11.22], [-2.18, 1.57, 11.18], [-2.18, 3.08, 13.38], [-4.36, 4.62, 13.38], [-4.36, 0.0, 15.56], [-2.18, 1.54, 15.56], [-2.18, 3.08, 17.74], [-4.36, 4.62, 17.74], [-4.36, 0.0, 19.92], [-2.18, 1.54, 19.92], [-2.18, 3.08, 22.1], [-4.36, 4.62, 22.1], [-4.35, 0.03, 24.24], [-2.15, 1.47, 24.2], [-2.3, 3.07, 26.26], [-4.31, 4.78, 26.48], [-3.28, 5.15, 29.01], [-2.96, 2.01, 28.76], [-0.01, 0.49, 7.41], [-6.54, 1.73, 6.6], [-6.54, 3.06, 8.93], [-8.72, 4.61, 9.06], [-0.0, 0.02, 11.22], [-6.54, 1.57, 11.18], [-6.54, 3.08, 13.38], [-8.72, 4.62, 13.38], [0.0, 0.0, 15.56], [-6.54, 1.54, 15.56], [-6.54, 3.08, 17.74], [0.0, 4.62, 17.74], [-8.72, 0.0, 19.92], [-6.54, 1.54, 19.92], [-6.54, 3.08, 22.1], [-8.72, 4.62, 22.1], [-8.69, 6.12, 24.32], [-6.53, 1.55, 24.29], [-6.45, 3.16, 26.41], [-0.05, 4.51, 26.46], [-0.35, 5.19, 29.04], [-6.42, 2.0, 28.83], [-3.27, 5.13, 47.2], [-4.72, 3.58, 46.71], [-3.27, 0.51, 45.73], [-4.72, 5.13, 44.82], [-3.27, 0.5, 44.0], [-4.72, 3.59, 43.13], [-3.27, 5.13, 42.28], [-4.72, 0.51, 41.41], [-3.27, 0.51, 40.46], [-4.72, 5.13, 39.82], [-3.27, 0.51, 38.16], [-4.72, 5.13, 37.51], [-3.27, 5.13, 36.56], [-4.72, 0.51, 35.7], [-3.27, 5.13, 34.85], [-4.72, 5.13, 33.96], [-3.27, 3.6, 33.12], [-4.72, 5.13, 32.21], [-3.27, 5.13, 31.31], [-4.72, 3.55, 30.65], [-3.27, 2.05, 47.2], [-4.72, 0.5, 46.71], [-3.27, 3.59, 45.73], [-4.72, 2.05, 44.82], [-3.27, 3.59, 44.0], [-4.72, 0.51, 43.13], [-3.27, 2.05, 42.28], [-4.72, 3.59, 41.41], [-3.27, 3.59, 40.46], [-4.72, 2.05, 39.82], [-3.27, 3.59, 38.16], [-4.72, 2.05, 37.51], [-3.27, 2.05, 36.56], [-4.72, 3.59, 35.7], [-3.27, 2.05, 34.85], [-4.72, 2.05, 33.98], [-3.27, 0.5, 33.12], [-4.72, 2.05, 32.24], [-3.27, 2.04, 31.38], [-4.72, 0.55, 30.65], [-6.17, 5.13, 47.2], [-7.62, 3.58, 46.71], [-6.17, 0.51, 45.73], [-7.63, 5.13, 44.82], [-6.17, 0.5, 44.0], [-7.63, 3.59, 43.13], [-6.17, 5.13, 42.28], [-7.63, 0.51, 41.41], [-6.17, 0.51, 40.46], [-7.63, 5.13, 39.82], [-6.17, 0.51, 38.16], [-7.63, 5.13, 37.51], [-6.17, 5.13, 36.56], [-7.63, 0.51, 35.7], [-6.17, 5.13, 34.85], [-7.63, 5.13, 33.97], [-6.17, 3.59, 33.13], [-7.62, 5.13, 32.24], [-6.17, 5.13, 31.29], [-7.63, 3.59, 30.7], [-6.17, 2.05, 47.2], [-7.62, 0.5, 46.71], [-6.17, 3.59, 45.73], [-7.63, 2.05, 44.82], [-6.17, 3.59, 44.0], [-7.63, 0.51, 43.13], [-6.17, 2.05, 42.28], [-7.63, 3.59, 41.41], [-6.17, 3.59, 40.46], [-7.63, 2.05, 39.82], [-6.17, 3.59, 38.16], [-7.63, 2.05, 37.51], [-6.17, 2.05, 36.56], [-7.63, 3.59, 35.7], [-6.17, 2.05, 34.85], [-7.63, 2.05, 33.97], [-6.17, 0.5, 33.13], [-7.63, 2.04, 32.24], [-6.18, 2.05, 31.38], [-7.63, 0.51, 30.69], [-0.36, 5.13, 47.2], [-1.81, 3.58, 46.71], [-0.36, 0.51, 45.73], [-1.81, 5.13, 44.82], [-0.36, 0.5, 44.0], [-1.81, 3.59, 43.13], [-0.36, 5.13, 42.28], [-1.81, 0.51, 41.41], [-0.36, 0.51, 40.46], [-1.82, 5.13, 39.82], [-0.36, 0.51, 38.16], [-1.81, 5.13, 37.51], [-0.36, 5.13, 36.56], [-1.81, 0.51, 35.7], [-0.36, 5.13, 34.85], [-1.82, 5.13, 33.97], [-0.36, 3.58, 33.14], [-1.82, 5.13, 32.23], [-0.36, 5.13, 31.32], [-1.81, 3.58, 30.69], [-0.36, 2.05, 47.2], [-1.81, 0.5, 46.71], [-0.36, 3.59, 45.73], [-1.81, 2.05, 44.82], [-0.36, 3.59, 44.0], [-1.81, 0.51, 43.13], [-0.36, 2.05, 42.28], [-1.81, 3.59, 41.41], [-0.36, 3.59, 40.46], [-1.82, 2.05, 39.82], [-0.36, 3.59, 38.16], [-1.81, 2.05, 37.51], [-0.36, 2.05, 36.56], [-1.81, 3.59, 35.7], [-0.36, 2.05, 34.85], [-1.81, 2.05, 33.98], [-0.36, 0.51, 33.14], [-1.81, 2.05, 32.26], [-0.36, 2.05, 31.32], [-1.81, 0.52, 30.69]], "largest_force_eV_per_A": 0.011}, "notes_on_the_results": {"warnings": ["The joined cell has rearranged, moving an atom of Al in AlSb by 1.5 Å, and another search could end elsewhere.", "The crystals have begun to react or mix, and the values include that. These atoms have lost at least half of their shortest bonds to their own crystal, and are bonded to the other: 1 Al of AlSb (from Sb to B) and 1 Sb of AlSb (from Al to B)."]}, "run_times": ["structure search with the learned potential PET-MAD and D3 (164 atoms): 245 s on 16 vCPUs (Intel Xeon).", "r²SCAN+rVV10 potentials and edges of a bulk crystal in our DFT code (2 atoms): 8 s on 16 vCPUs (AMD EPYC).", "HSE06 band edges of a bulk crystal in our DFT code (2 atoms): 15 s on 16 vCPUs (AMD EPYC).", "r²SCAN+rVV10 relaxation of a slab in our DFT code, 3 runs (44 to 164 atoms): 31 to 397 s each on 16 vCPUs (Intel Xeon).", "r²SCAN+rVV10 single point of a slab in our DFT code, 3 runs (44 to 164 atoms): 56 to 509 s each on 16 vCPUs (Intel Xeon)."]}